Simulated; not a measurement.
{"property": "local vibrational modes of a defect", "host": "polar orthorhombic HfO₂", "formula": "HfO2", "defect": "C on a site of O paired with C on a site of O", "symbol": "C_O–C_O", "charge": "-2", "space_group_of_the_host": "Pca2_1", "series": ["Local modes of C on a site of O paired with another defect, in polar orthorhombic HfO₂", "Local modes of C_O–C_O in polar orthorhombic HfO₂, by charge", "Local modes of C_O–C_O(-2) across hosts"], "method": "Every value is calculated by DFT, and not measured, in the plane-wave PAW program VASP 6.6.1, and is in the meta-GGA r²SCAN unless it's under another method's name. The cell has 96 sites, on the lattice of r²SCAN in our DFT code, with one mean-value k-point, a cutoff of 500 eV and the PAW files C_GW_new, Hf_sv_GW and O_GW_new. Its charge has a uniform background, and its forces no correction for that. Each run began with a rough one in PBEsol, from neutral atoms, whose mismatch in charge can set off a BRMIX warning there. The form and spin that it starts from were the lowest at this charge in HSE06, in a search of many sites, shapes and spins in our DFT code, on an earlier build, in which this charge is stable for some Fermi levels. That leaves out states whose carrier spreads into the host's bands. Such a search misses a lower form in about 4% of cases. r²SCAN relaxed that start, and moved each light atom (C#2 and C#1) by ±0.02 Å along three axes. The other force constants began as the perfect supercell's in r²SCAN, with guessed springs for new bonds. Those that a local mode needs were then calculated, by further moves along it, until at least 95% of it lay along calculated moves. That analysis is by our own code. To compare methods, the screened hybrid HSE06 and the GGAs PBEsol and RPBE were each set to relax the defect in that cell, and to move it there along the highest of those modes, up to three (only the highest of a degenerate set), allowing for a small change in their shape. All keep that one lattice. Each method's own would change its values. There is no dispersion term, spin–orbit coupling, temperature or zero-point expansion of the lattice.", "lab_check": "For modes of heavier atoms, r²SCAN passed a check against 45 measured lines in semiconductors, with none in an oxide. It found no mode for one. Its harmonic values of the rest were 2.0% off on average and 9% at worst, and its changes between defects in one host were 8% off, with the right sign in 269 of the 270 that were over 3%. HSE06 was about 2% off, and PBEsol and RPBE 3 to 4% too low. Over both H and heavier atoms, 45 isotope shifts were 4.6% off. Most of the measured lines were read in abstracts, reviews and tables, and no mode in a gap of the host's bands was among them.", "known_error": "In 95 defects in oxides, nitrides and other crystals with wide gaps, a cell of about twice this size changed local modes by 0.5% on average and 2.6% at most, but for one that relaxed otherwise. A 2×2×2 k-mesh changed those of about 120 defects by 0.2% on average and 3% at most. Harder PAW files at 950 eV changed 115 defects' modes by 0.5% on average and 7% at most. Moving every atom changed three defects' by at most 0.2%. A mode near a band's edge can count as local in one cell and not in another, and one can be missed if it's weakly localised, above all in a gap, or if it lies mostly on a displaced neighbour. Under 1,000 cm⁻¹ HSE06's values, which come from its forces, are now and then rough. ", "definitions": "A local mode here lies outside the perfect crystal's phonon bands (over 1% above their top, or in a gap and 2.5% clear of them), and has at least 30% of its kinetic energy on the light atoms and their neighbours. The defect's other atoms may have modes of their own, which are given apart, and only where they were calculated and lie over 2% above the bands. The point group is that of the atoms within about 3 Å of the defect, to 0.05 Å. Modes that it makes degenerate are given as one, at their mean, since the cell's shape and its k-points can split them, and can lower the point group too. Wavenumbers are harmonic unless they're called anharmonic, and are for each element's commonest isotope. Whether a mode shows in infrared absorption or Raman scattering isn't calculated. A light atom's force constants and own wavenumbers are with every other atom held, along its three principal axes, and aren't lines of a spectrum. Its quartiles are those of the wavenumbers among which its kinetic energy along that axis is shared once all atoms move. Inside the host's bands these are rough, since they rest mostly on the perfect crystal's force constants, and are no sharp lines. A small v is a vacancy.", "structure_in_r²SCAN": {"shape": "One C lies 0.59 Å from a 3-fold site of O, with 1 C at 1.53 Å, 4 Hf at 2.13 to 2.80 Å and 1 O at 2.62 Å. One C lies 0.55 Å from a 4-fold site of O, with 1 C at 1.53 Å, 4 Hf at 2.13 to 2.29 Å and 3 O at 2.61 to 2.75 Å. Those two atoms are 1.53 Å apart.", "point_group": "C1", "atoms_Å": {"C#1": "0.000 0.000 0.000", "C#2": "-0.632 1.263 -0.598", "Hf#3": "0.592 0.408 -2.123", "Hf#4": "0.764 -1.924 0.520", "Hf#5": "-2.029 0.310 0.712", "Hf#6": "-1.958 2.578 -1.790", "Hf#7": "0.843 2.617 0.511", "O#8": "-0.604 1.940 1.927", "O#9": "2.066 1.394 -0.809"}, "largest_force_left_eV/Å": 0.005}, "electrons_in_r²SCAN": {"net_spin_μB": 0, "least_gap_within_one_spin_at_the_k_point_eV": 2.16, "energies_of_other_net_spins_above_it_unrelaxed_eV": {"2 μB": 2.11}}, "top_of_the_host's_phonon_bands_in_r²SCAN": "786 cm⁻¹, from the force constants of a perfect cell of 144 sites. Those lack the long-range field of the longest longitudinal optical waves, which may lie higher, or in a gap. Without that field a gap among the optical bands can also close, and a mode in it then isn't listed.", "local_modes": [{"r²SCAN_wavenumber_cm⁻¹": 987, "degeneracy": 1, "lies": "26% above the host's phonon bands", "motion": "It mainly stretches C#2–C#1.", "shares_of_its_kinetic_energy": {"C#1": 0.55, "C#2": 0.44}, "moves_for_a_longest_of_1": {"C#1": "0.51 -0.78 0.36", "C#2": "-0.45 0.65 -0.42"}, "changes_of_bonds_with_those_moves": {"C#1–C#2": 1.88, "C#2–Hf#3": 0.22, "C#2–Hf#5": 0.27, "C#2–Hf#6": -0.89, "C#2–Hf#7": 0.11, "C#2–O#8": 0.25, "C#1–Hf#4": -0.99, "C#1–Hf#5": 0.48, "C#1–Hf#3": 0.36, "C#1–O#9": 0.13, "C#1–Hf#7": 0.51}, "isotopes_in_r²SCAN": [{"change": "¹³C in place of ¹²C at C#2 and C#1", "wavenumber_cm⁻¹": 949, "shift_cm⁻¹": -38.4}], "by_method_cm⁻¹": {"r²SCAN": 987, "HSE06": 1014, "PBEsol": 1014, "RPBE": 998}, "methods'_range_as_%_of_their_mean": 2.6}, {"r²SCAN_wavenumber_cm⁻¹": 817, "degeneracy": 1, "lies": "4% above the host's phonon bands, but so near them that the longest longitudinal optical waves, which the cell lacks, may reach it", "motion": "C#2 moves to and fro between Hf#3 and Hf#5, lengthening one distance as it shortens the other: an asymmetric stretch.", "shares_of_its_kinetic_energy": {"C#2": 0.8}, "moves_for_a_longest_of_1": {"C#1": "-0.11 -0.03 0.11", "C#2": "-0.67 0.02 0.74", "O#8": "-0.03 -0.01 -0.08", "O#9": "0.12 0.02 0.05"}, "changes_of_bonds_with_those_moves": {"C#2–Hf#3": 0.95, "C#2–Hf#5": -0.91, "C#2–O#8": -0.8, "C#1–Hf#5": -0.16, "C#1–Hf#3": 0.16, "C#1–O#9": 0.22}, "isotopes_in_r²SCAN": [{"change": "¹³C in place of ¹²C at C#2 and C#1", "no_value": "It then mixes with other modes, or no longer counts as local."}], "by_method_cm⁻¹": {"r²SCAN": 817, "HSE06": 817, "PBEsol": 798, "RPBE": 810}, "methods'_range_as_%_of_their_mean": 2.4}], "light_atoms_in_r²SCAN": [{"atom": "C#2", "neighbours_Å": {"C#1": 1.533, "Hf#3": 2.134, "Hf#5": 2.139, "Hf#6": 2.216, "Hf#7": 2.288, "O#8": 2.615}, "principal_axes": [{"axis": "0.24 0.40 -0.88", "force_constant_eV/Å²": 27.2, "own_wavenumber_cm⁻¹": 785, "quartiles_cm⁻¹": [730, 820, 820]}, {"axis": "0.82 -0.57 -0.03", "force_constant_eV/Å²": 26.6, "own_wavenumber_cm⁻¹": 776, "quartiles_cm⁻¹": [580, 820, 990]}, {"axis": "-0.52 -0.72 -0.47", "force_constant_eV/Å²": 14.4, "own_wavenumber_cm⁻¹": 570, "quartiles_cm⁻¹": [540, 600, 610]}]}, {"atom": "C#1", "neighbours_Å": {"C#2": 1.533, "Hf#4": 2.135, "Hf#5": 2.172, "Hf#3": 2.241, "O#9": 2.621, "Hf#7": 2.796}, "principal_axes": [{"axis": "-0.58 0.76 -0.31", "force_constant_eV/Å²": 30.0, "own_wavenumber_cm⁻¹": 824, "quartiles_cm⁻¹": [580, 990, 990]}, {"axis": "-0.68 -0.24 0.69", "force_constant_eV/Å²": 20.7, "own_wavenumber_cm⁻¹": 684, "quartiles_cm⁻¹": [670, 710, 730]}, {"axis": "-0.45 -0.61 -0.66", "force_constant_eV/Å²": 8.51, "own_wavenumber_cm⁻¹": 439, "quartiles_cm⁻¹": [340, 410, 500]}]}], "bonds_by_method_Å": {"C#1–C#2": {"r²SCAN": 1.533, "HSE06": 1.532, "PBEsol": 1.518, "RPBE": 1.533}}, "host_crystal": {"primitive_cell_Å": ["0.0000 5.0301 0.0000", "0.0000 0.0000 5.0588", "5.2461 0.0000 0.0000"], "supercell_matrices": {"96 sites": [[0, 0, 2], [1, 2, 0], [-2, 0, 1]]}}, "run_times": ["r²SCAN relaxation, force constants and local modes, in VASP, in the small cell (96 atoms): 3,166 s on 32 vCPUs (AMD EPYC).", "HSE06 relaxation and displacements, in VASP, in the small cell (96 atoms): 5,809 s on 32 vCPUs (AMD EPYC).", "PBEsol relaxation and displacements, in VASP, in the small cell (96 atoms): 1,320 s on 16 vCPUs (Intel Xeon).", "RPBE relaxation and displacements, in VASP, in the small cell (96 atoms): 751 s on 16 vCPUs (Intel Xeon).", "r²SCAN single point at another spin, in VASP, in the small cell (96 atoms): 155 s on 32 vCPUs (AMD EPYC)."]}